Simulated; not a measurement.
{"series": "Single impacts of Ar at 25 eV on a monolayer of MoS₂, along the normal", "what_changes": "the aim", "about": "These values are gathered from the members' own records, and the series may have further members that aren't given here. A pair of members is compared in the methods that have both. The methods disagree on it if two put it in opposite orders, each by more than any stated margin, and it's otherwise too close to tell if one is within that margin. Signs are counted likewise. A percentage is null where the mean size is within the margin. Agreement between methods doesn't show that they're right.", "quantities": [{"quantity": "the share of its energy that the projectile takes away, in %", "methods_and_checks": ["Each value is from one trajectory of a neutral atom into a slab at rest, by Born–Oppenheimer dynamics in VASP in the functional that is named. It hasn't been checked against measurements. The periodic cells are small, which can change what leaves and the damage. Such cells were tested against much larger ones with Ar, on a learned potential. Where either cell lost an atom off its top, both lost as many in about 70%. The counts of broken bonds differed by 28% of their mean. Bonds are judged by distance."], "members": [{"member": "a point 0.1 Å from the highest Mo atom", "note": "In r²SCAN: The Ar is reflected, and keeps 4.62 eV (18.5% of its energy). Nothing else leaves within 396 fs. No bond is left broken or new.", "r²SCAN": 18.5}, {"member": "a point 0.1 Å from the highest atom, which is S", "note": "In r²SCAN: The Ar is reflected, and keeps 0.40 eV (1.6% of its energy). Knocked out through the back: S. Once relaxed, atoms of the slab that have moved by over 1 Å: 1 S (it began level with the host's top), of which 1 took a like atom's place. The furthest move is 3.18 Å. Bonds between its remaining atoms that are broken: none. New ones: none. Its own record lists a doubt.", "r²SCAN": 1.6}, {"member": "a point 0.1 Å from the middle of the widest gap between the top atoms", "note": "In r²SCAN: The Ar is reflected, and keeps 5.10 eV (20.4% of its energy). Nothing else leaves within 600 fs. No bond is left broken or new.", "r²SCAN": 20.4}, {"member": "point 1 of an evenly scattered sequence", "note": "In r²SCAN: The Ar is reflected, and keeps 7.10 eV (28.4% of its energy). Nothing else leaves within 687 fs. No bond is left broken or new.", "r²SCAN": 28.4}, {"member": "point 2 of an evenly scattered sequence", "note": "In r²SCAN: The Ar is reflected, and keeps 3.82 eV (15.3% of its energy). Nothing else leaves within 704 fs. No bond is left broken or new. Its own record lists a doubt.", "r²SCAN": 15.3}]}, {"quantity": "the projectile's greatest depth beneath the host's highest atom, in Å", "methods_and_checks": ["Each value is from one trajectory of a neutral atom into a slab at rest, by Born–Oppenheimer dynamics in VASP in the functional that is named. It hasn't been checked against measurements."], "members": [{"member": "a point 0.1 Å from the highest Mo atom", "r²SCAN": -0.16}, {"member": "a point 0.1 Å from the highest atom, which is S", "note": "Its own record lists a doubt.", "r²SCAN": -0.92}, {"member": "a point 0.1 Å from the middle of the widest gap between the top atoms", "r²SCAN": 0.66}, {"member": "point 1 of an evenly scattered sequence", "r²SCAN": 0.4}, {"member": "point 2 of an evenly scattered sequence", "note": "Its own record lists a doubt.", "r²SCAN": -0.25}]}, {"quantity": "the greatest kinetic energy of any of the slab's atoms, in eV", "methods_and_checks": ["Each value is from one trajectory of a neutral atom into a slab at rest, by Born–Oppenheimer dynamics in VASP in the functional that is named. It hasn't been checked against measurements."], "members": [{"member": "a point 0.1 Å from the highest Mo atom", "r²SCAN": 4.29}, {"member": "a point 0.1 Å from the highest atom, which is S", "note": "Its own record lists a doubt.", "r²SCAN": 11.48}, {"member": "a point 0.1 Å from the middle of the widest gap between the top atoms", "r²SCAN": 1.72}, {"member": "point 1 of an evenly scattered sequence", "r²SCAN": 3.29}, {"member": "point 2 of an evenly scattered sequence", "note": "Its own record lists a doubt.", "r²SCAN": 5.13}]}, {"quantity": "the potential energy at the step with the greatest force on the projectile, in eV", "methods_and_checks": ["Single points in VASP on structures from one r²SCAN trajectory for each member, counted from the slab at rest and the projectile far away. All the methods share those structures, and what an impact leaves is partly chance, so their agreement doesn't make a jump between members a trend. No such energy has been checked against a measurement."], "members": [{"member": "a point 0.1 Å from the highest Mo atom", "r²SCAN": 17.53, "r²SCAN+rVV10": 17.33, "PBEsol": 16.02, "RPBE": 17.97}, {"member": "a point 0.1 Å from the highest atom, which is S", "note": "Its own record lists a doubt.", "r²SCAN": 12.48, "r²SCAN+rVV10": 12.31, "PBEsol": 11.78, "RPBE": 12.88}, {"member": "a point 0.1 Å from the middle of the widest gap between the top atoms", "r²SCAN": 11.1, "r²SCAN+rVV10": 10.9, "PBEsol": 10.01, "RPBE": 11.46, "HSE06": 10.94}, {"member": "point 1 of an evenly scattered sequence", "r²SCAN": 10.26, "r²SCAN+rVV10": 10.07, "PBEsol": 9.29, "RPBE": 10.64, "HSE06": 10.15}, {"member": "point 2 of an evenly scattered sequence", "note": "Its own record lists a doubt.", "r²SCAN": 10.95, "r²SCAN+rVV10": 10.77, "PBEsol": 10.12, "RPBE": 11.36}], "agreement": {"margin": 0.2, "all methods": {"on_each_member's_sign": {"agree": 5, "disagree": 0}, "on_each_pair's_order": {"agree": 9, "disagree": 0, "too_close_to_tell": 1}}, "r²SCAN+rVV10 against r²SCAN": {"on_each_member's_sign": {"agree": 5, "disagree": 0}, "on_each_pair's_order": {"agree": 9, "disagree": 0, "too_close_to_tell": 1}, "mean_difference": -0.188, "mean_absolute_difference_as_percent_of_the_mean_size": 1.5, "mean_absolute_difference_in_changes_between_members_as_percent_of_their_mean_size": 0.5}, "PBEsol against r²SCAN": {"on_each_member's_sign": {"agree": 5, "disagree": 0}, "on_each_pair's_order": {"agree": 9, "disagree": 0, "too_close_to_tell": 1}, "mean_difference": -1.02, "mean_absolute_difference_as_percent_of_the_mean_size": 8.2, "mean_absolute_difference_in_changes_between_members_as_percent_of_their_mean_size": 11.7}, "RPBE against r²SCAN": {"on_each_member's_sign": {"agree": 5, "disagree": 0}, "on_each_pair's_order": {"agree": 9, "disagree": 0, "too_close_to_tell": 1}, "mean_difference": 0.398, "mean_absolute_difference_as_percent_of_the_mean_size": 3.2, "mean_absolute_difference_in_changes_between_members_as_percent_of_their_mean_size": 1.2}, "HSE06 against r²SCAN": {"on_each_member's_sign": {"agree": 2, "disagree": 0}, "on_each_pair's_order": {"agree": 1, "disagree": 0}, "mean_difference": -0.135, "mean_absolute_difference_as_percent_of_the_mean_size": 1.3, "mean_absolute_difference_in_changes_between_members_as_percent_of_their_mean_size": 6.0}}}]}